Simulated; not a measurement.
{"formula": "InZrF5", "space_group": "P2_1/c", "property": "phonon spectrum", "method": {"name": "harmonic phonons by finite displacements in r²SCAN", "program": "The DFT code for the forces and phonopy 4.13 for the interpolation, with our own scripts for the force constants and sums", "known_error": "In our tests of r²SCAN on insulators without moments, the highest optical frequency at Γ, without any longitudinal shift, was typically 1.3% from the measured one (91 crystals) and the entropy at 298 K 1.2% (62), with nine in ten within about 6 and 4%, but one soft polar mode was 30% too low."}, "notes": ["The force constants are from frozen waves at 8 distinct wavevectors, on a superlattice that is at least 14 Å across. 2 further waves were calculated apart, and the interpolation doesn't use them.", "The LO–TO splitting is from Born charges and ε∞ found by perturbation theory with r²SCAN.", "The sums over the modes are given whether or not the crystal survives to each temperature, and leave out anharmonicity and thermal expansion.", "An instability between the calculated wavevectors could be missed, as could a weak one to a uniform strain.", "The Debye temperature is that of a Debye spectrum with the same mean frequency, and can lie far from the usual one, which rests on the sound waves.", "Wavevectors q are in the reciprocal axes of the conventional cell.", "The remaining notes are on the crystal's structure and ground state.", "The gap of a halide in r²SCAN is typically 25 to 35% too narrow, by our tests."], "caution": "Some of these results are doubtful; see the notes after them.", "values": {"has_imaginary_modes": null, "highest_frequency_cm-1": 621, "optical_frequencies_at_gamma_cm-1": [22, 22, 24, 32, 38, 42, 45, 46, 49, 49, 54, 64, 69, 72, 74, 79, 81, 92, 113, 118, 127, 144, 146, 149, 151, 164, 165, 166, 172, 180, 180, 183, 190, 193, 194, 204, 212, 213, 230, 232, 243, 244, 247, 249, 260, 261, 261, 279, 290, 291, 292, 295, 299, 300, 306, 320, 341, 343, 369, 369, 370, 377, 381, 408, 416, 430, 431, 432, 435, 442, 445, 445, 447, 457, 459, 460, 464, 499, 578, 578, 621], "frequencies_at_zone_boundary_cm-1": {"q = (1/2, 0, 0)": [6, 12, 18, 26, 34, 38, 39, 43, 45, 45, 48, 53, 56, 57, 63, 84, 85, 86, 87, 100, 101, 117, 120, 135, 137, 138, 140, 154, 156, 166, 168, 169, 175, 179, 185, 194, 197, 198, 204, 210, 214, 223, 230, 241, 244, 247, 250, 258, 260, 263, 279, 286, 290, 294, 296, 301, 304, 315, 324, 340, 343, 366, 368, 372, 378, 380, 408, 418, 427, 434, 436, 439, 439, 451, 452, 457, 457, 459, 464, 498, 571, 578, 580, 621], "q = (1/2, 0, 1/2)": [12, 12, 34, 34, 41, 41, 46, 46, 51, 51, 57, 57, 58, 58, 76, 76, 91, 91, 99, 99, 107, 107, 124, 124, 132, 132, 143, 143, 149, 149, 157, 157, 189, 189, 195, 195, 207, 207, 213, 213, 218, 218, 225, 225, 243, 243, 245, 245, 266, 266, 293, 293, 297, 297, 304, 304, 309, 309, 340, 340, 354, 354, 365, 365, 377, 377, 420, 420, 429, 429, 434, 434, 439, 439, 446, 446, 459, 459, 482, 482, 568, 568, 604, 604], "q = (0, 1/2, 0)": [16, 16, 25, 25, 41, 41, 44, 44, 51, 51, 58, 58, 63, 63, 65, 65, 77, 77, 88, 88, 112, 112, 129, 129, 136, 136, 148, 148, 156, 156, 160, 160, 190, 190, 193, 193, 204, 204, 214, 214, 219, 219, 230, 230, 235, 235, 251, 251, 266, 266, 290, 290, 297, 297, 304, 304, 307, 307, 341, 341, 359, 359, 374, 374, 378, 378, 422, 422, 426, 426, 431, 431, 441, 441, 446, 446, 452, 452, 469, 469, 569, 569, 607, 607], "q = (1/2, 1/2, 0)": [17, 17, 31, 31, 39, 39, 43, 43, 50, 50, 59, 59, 70, 70, 78, 78, 88, 88, 92, 92, 114, 114, 123, 123, 132, 132, 136, 136, 151, 151, 160, 160, 192, 192, 195, 195, 205, 205, 213, 213, 219, 219, 226, 226, 235, 235, 251, 251, 265, 265, 282, 282, 298, 298, 299, 299, 310, 310, 344, 344, 354, 354, 361, 361, 378, 378, 424, 424, 427, 427, 433, 433, 434, 434, 451, 451, 462, 462, 492, 492, 562, 562, 604, 604], "q = (0, 1/2, 1/2)": [22, 22, 37, 37, 42, 42, 42, 42, 49, 49, 54, 54, 68, 68, 71, 71, 89, 89, 93, 93, 101, 101, 119, 119, 145, 145, 148, 148, 159, 159, 174, 174, 189, 189, 192, 192, 198, 198, 203, 203, 219, 219, 220, 220, 234, 234, 265, 265, 272, 272, 275, 275, 296, 296, 297, 297, 315, 315, 326, 326, 365, 365, 377, 377, 379, 379, 423, 423, 424, 424, 428, 428, 438, 438, 449, 449, 455, 455, 468, 468, 585, 585, 601, 601], "q = (1/2, 1/2, 1/2)": [25, 25, 27, 27, 39, 39, 39, 39, 52, 52, 62, 62, 67, 67, 69, 69, 89, 89, 91, 91, 102, 102, 118, 118, 131, 131, 149, 149, 156, 156, 169, 169, 188, 188, 193, 193, 197, 197, 203, 203, 220, 220, 222, 222, 236, 236, 265, 265, 274, 274, 276, 276, 301, 301, 304, 304, 318, 318, 328, 328, 354, 354, 377, 377, 377, 377, 423, 423, 425, 425, 441, 441, 441, 441, 446, 446, 450, 450, 462, 462, 584, 584, 600, 600], "q = (0, 0, 1/2)": [27, 27, 29, 29, 37, 37, 47, 47, 50, 50, 52, 52, 69, 69, 71, 71, 78, 78, 97, 97, 103, 103, 128, 128, 140, 140, 146, 146, 149, 149, 166, 166, 190, 190, 199, 199, 205, 205, 209, 209, 217, 217, 227, 227, 237, 237, 247, 247, 268, 268, 292, 292, 292, 292, 294, 294, 309, 309, 340, 340, 360, 360, 368, 368, 377, 377, 423, 423, 430, 430, 432, 432, 434, 434, 456, 456, 460, 460, 470, 470, 569, 569, 605, 605]}, "dispersion_cm-1": {"(ζ, 0, 0)": {"ζ = 0": [0, 0, 0, 22, 22, 24, 32, 38, 42, 45, 46, 49, 49, 54, 68, 69, 72, 79, 81, 92, 113, 118, 119, 127, 144, 146, 149, 152, 165, 166, 170, 172, 180, 183, 186, 189, 194, 194, 204, 212, 214, 230, 232, 243, 244, 247, 249, 260, 261, 261, 279, 290, 291, 292, 299, 300, 301, 306, 320, 341, 343, 369, 370, 370, 377, 381, 408, 416, 430, 431, 435, 442, 445, 445, 447, 457, 459, 460, 464, 499, 571, 578, 580, 621], "ζ = 1/4*": [6, 13, 15, 21, 28, 33, 35, 37, 42, 44, 49, 54, 57, 61, 61, 67, 78, 82, 89, 96, 109, 117, 123, 124, 139, 141, 147, 156, 157, 165, 169, 174, 179, 181, 184, 192, 195, 197, 201, 212, 213, 225, 231, 242, 245, 247, 249, 258, 262, 265, 279, 288, 291, 293, 296, 301, 302, 309, 322, 342, 342, 367, 369, 371, 378, 381, 408, 416, 432, 433, 435, 440, 440, 449, 452, 456, 458, 459, 464, 499, 571, 578, 580, 621], "ζ = 1/2": [6, 12, 18, 26, 34, 38, 39, 43, 45, 45, 48, 53, 56, 57, 63, 84, 85, 86, 87, 100, 101, 117, 120, 135, 137, 138, 140, 154, 156, 166, 168, 169, 175, 179, 185, 194, 197, 198, 204, 210, 214, 223, 230, 241, 244, 247, 250, 258, 260, 263, 279, 286, 290, 294, 296, 301, 304, 315, 324, 340, 343, 366, 368, 372, 378, 380, 408, 418, 427, 434, 436, 439, 439, 451, 452, 457, 457, 459, 464, 498, 571, 578, 580, 621]}, "(0, ζ, 0)": {"ζ = 0": [0, 0, 0, 22, 22, 24, 32, 38, 42, 45, 46, 49, 54, 59, 63, 69, 74, 76, 79, 81, 93, 113, 126, 127, 144, 149, 151, 151, 164, 165, 166, 173, 180, 180, 183, 189, 193, 194, 204, 213, 230, 232, 242, 243, 247, 249, 260, 261, 261, 272, 279, 290, 291, 292, 295, 299, 305, 320, 326, 341, 344, 369, 369, 377, 381, 381, 408, 416, 430, 431, 432, 435, 442, 445, 446, 447, 459, 460, 464, 499, 530, 578, 585, 621], "ζ = 1/4*": [10, 17, 20, 30, 35, 35, 39, 41, 47, 49, 52, 55, 56, 60, 67, 71, 72, 78, 79, 86, 94, 112, 123, 132, 143, 144, 148, 149, 158, 159, 166, 172, 179, 184, 195, 195, 198, 201, 202, 215, 219, 227, 233, 236, 242, 245, 254, 260, 262, 273, 279, 291, 294, 295, 300, 302, 304, 319, 325, 344, 347, 370, 371, 377, 377, 382, 409, 419, 429, 430, 433, 433, 442, 442, 446, 447, 454, 460, 465, 480, 550, 576, 592, 618], "ζ = 1/2": [16, 16, 25, 25, 41, 41, 44, 44, 51, 51, 58, 58, 63, 63, 65, 65, 77, 77, 88, 88, 112, 112, 129, 129, 136, 136, 148, 148, 156, 156, 160, 160, 190, 190, 193, 193, 204, 204, 214, 214, 219, 219, 230, 230, 235, 235, 251, 251, 266, 266, 290, 290, 297, 297, 304, 304, 307, 307, 341, 341, 359, 359, 374, 374, 378, 378, 422, 422, 426, 426, 431, 431, 441, 441, 446, 446, 452, 452, 469, 469, 569, 569, 607, 607]}, "(0, 0, ζ)": {"ζ = 0": [0, 0, 0, 22, 24, 32, 38, 42, 45, 45, 46, 49, 49, 54, 64, 69, 72, 79, 81, 83, 92, 113, 118, 129, 144, 146, 149, 157, 165, 166, 166, 172, 180, 180, 183, 189, 194, 196, 204, 212, 230, 232, 243, 244, 244, 249, 254, 260, 261, 261, 284, 290, 291, 292, 299, 300, 306, 320, 321, 342, 343, 369, 370, 372, 377, 381, 408, 416, 430, 431, 435, 438, 442, 445, 447, 448, 457, 460, 464, 499, 538, 578, 583, 621], "ζ = 1/4*": [20, 22, 25, 27, 29, 33, 42, 44, 48, 48, 52, 54, 62, 63, 67, 75, 76, 78, 82, 87, 92, 112, 122, 124, 142, 142, 147, 149, 154, 161, 172, 173, 180, 184, 191, 194, 200, 202, 205, 213, 221, 227, 232, 235, 239, 244, 252, 256, 263, 267, 279, 291, 291, 294, 300, 303, 307, 316, 322, 343, 349, 367, 371, 371, 378, 381, 410, 419, 430, 431, 433, 435, 440, 442, 450, 453, 456, 461, 464, 487, 552, 576, 590, 617], "ζ = 1/2": [27, 27, 29, 29, 37, 37, 47, 47, 50, 50, 52, 52, 69, 69, 71, 71, 78, 78, 97, 97, 103, 103, 128, 128, 140, 140, 146, 146, 149, 149, 166, 166, 190, 190, 199, 199, 205, 205, 209, 209, 217, 217, 227, 227, 237, 237, 247, 247, 268, 268, 292, 292, 292, 292, 294, 294, 309, 309, 340, 340, 360, 360, 368, 368, 377, 377, 423, 423, 430, 430, 432, 432, 434, 434, 456, 456, 460, 460, 470, 470, 569, 569, 605, 605]}}, "density_of_states": {"bin_width_cm-1": 40, "percent_of_modes": [7, 13, 7, 9, 8, 10, 7, 8, 4, 6, 8, 7, 1, 1, 3, 1]}, "mean_frequency_cm-1": 245, "mean_frequency_by_element_cm-1": {"In": 52, "Zr": 246, "F": 283}, "debye_temperature_of_the_mean_frequency_K": 470, "widest_gap_cm-1": 23, "branch_groups": [{"branches": 66, "range_cm-1": [0, 382], "kinetic_energy_percent": {"F": 67, "In": 18, "Zr": 15}}, {"branches": 18, "range_cm-1": [405, 621], "kinetic_energy_percent": {"F": 87, "Zr": 13}}], "zero_point_energy_meV_per_atom": 45.5, "vibrational_free_energy_meV_per_atom": {"50 K": 44, "100 K": 40, "200 K": 23, "298 K": -4, "600 K": -125, "1000 K": -344}, "vibrational_entropy_J_per_K_mol_atoms": {"50 K": 5.1, "100 K": 11.3, "200 K": 21.9, "298 K": 30.0, "600 K": 46.1, "1000 K": 58.5}, "isochoric_heat_capacity_J_per_K_mol_atoms": {"50 K": 6.4, "100 K": 11.9, "200 K": 18.7, "298 K": 21.6, "600 K": 24.0, "1000 K": 24.6}, "isochoric_specific_heat_at_298_K_J_per_g_K": 0.501, "mean_on_site_force_constant_N_per_m": {"In": 28, "Zr": 422, "F": 114}, "rms_displacement_along_one_axis_at_298_K_Å": null, "rms_displacement_along_one_axis_at_0_K_Å": null, "rms_displacement_by_axis_at_298_K_Å": null}, "structure": {"cell": {"a": 7.361, "b": 7.972, "c": 7.894, "beta": 113.61}, "sites": [["In", "4e", 0.0185, 0.0951, 0.3006], ["Zr", "4e", 0.4871, 0.663, 0.662], ["F", "4e", 0.195, 0.7104, 0.5963], ["F", "4e", 0.226, 0.2178, 0.6793], ["F", "4e", 0.324, 0.0086, 0.9395], ["F", "4e", 0.477, 0.7128, 0.929], ["F", "4e", 0.485, 0.5627, 0.2051]], "relaxed_in": "r²SCAN", "starting_structure": "a guess, made by putting other elements into another crystal's structure, and relaxing or resizing it with learned potentials"}, "ground_state": {"method": "r²SCAN", "program": "dft", "energy_above_hull_meV_per_atom": 6, "magnetic_order": "none"}, "notes_on_the_results": {"notes": ["No mode is imaginary at the wavevectors that were calculated. Between them the interpolation dips to 13i cm⁻¹ in a few modes, which is probably its own error. Calculated directly at q = (1/4, 0, −1/2), where it gave 10i, the lowest mode is 14 cm⁻¹. At its other dips, calculated directly, the lowest mode is 14 cm⁻¹ at q = (1/4, 0, −1/4) and 6 cm⁻¹ at q = (1/4, 0, 1/4). The interpolation dips at q = (1/4, 1/4, −3/8) too, where there is no direct result.", "The mode of 6 cm⁻¹ at q = (1/2, 0, 0) is within the calculation's noise of zero, and so might be imaginary.", "The optical frequencies at Γ are without the shift of the longitudinal modes, which takes none above the highest.", "The zone's boundary is listed only where a wave doubles the cell. The softest mode there has 52% of its kinetic energy on In and 44% on F. F moves furthest.", "The displacements are unsettled and may be far off, and the sums at 50 to 200 K are less sure than the rest, since they rest on the longest waves, which the interpolation makes too soft.", "The dispersion's lines are in the reciprocal axes of the conventional cell, and run from Γ up to the wave that doubles the primitive cell. A point with * is interpolated, which is least sure for the lowest branches, and can make a real mode imaginary. At ζ = 0 the longitudinal modes have their shift for that direction. Here the interpolation may well make the lowest modes too soft."]}, "run_times": {"this_property": ["r²SCAN single point, 4 runs (28 atoms): from 19 s to 27 s (both of those: 32 k-points) on 4 vCPUs (AMD EPYC), summing to 92 s.", "r²SCAN single point, 252 runs: from 8 s (28 atoms, 32 k-points) to 1.9 min (112 atoms, 8 k-points) on 16 vCPUs (AMD EPYC), summing to 2.8 h.", "r²SCAN DFPT permittivity and Born charges with their ground state (28 atoms, 3×3×3 k-mesh, further k-points of its own for the field's response): 23 s on 16 vCPUs (AMD EPYC).", "phonopy, phonon spectrum and thermal properties from given force constants (28 atoms): 11 s on 4 vCPUs (AMD EPYC).", "phonopy, phonon density of states from given force constants (28 atoms): 4 s on 4 vCPUs (AMD EPYC).", "phonopy, phonon dispersion from given force constants (28 atoms): 2 s on 4 vCPUs (AMD EPYC).", "Together these used 46 vCPU-hours."]}}